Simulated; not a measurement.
{"series": "Adsorption of SiH2(NEt2)2 on layered materials", "what_changes": "the material", "about": "These values are gathered from the members' own records, and the series may have further members that aren't given here. A pair of members is compared in the methods that have both. The methods disagree on it if two put it in opposite orders, each by more than any stated margin, and it's otherwise too close to tell if one is within that margin. Signs are counted likewise. A percentage is null where the mean size is within the margin. Agreement between methods doesn't show that they're right.", "quantities": [{"quantity": "adsorption energy, in eV", "methods_and_checks": ["Plane-wave PAW DFT, with one adsorbate in a periodic slab's cell. A learned potential proposed the poses, r²SCAN+rVV10 relaxed the best, and the other functionals took its lowest structure, which they relaxed again on metals and left as it was elsewhere, so another form may be lower in them. Each value is for the lowest structure found in which the adsorbate stays whole, counted from the clean slab and the free adsorbate, and is negative for binding. A member that reacted in every start, or in effect in its lowest structure, is missing. Reactions weren't searched for and no barrier was calculated, so a member with no remark on a lower product may be only metastable too. Members can also differ in their cell, as each one's coverage shows, and unlike surfaces in their slab's thickness and in how fully they're ended."], "members": [{"member": "a free sheet of graphene", "note": "0.8 per nm²; no bond to the surface; its class is unchecked against measurements", "r²SCAN+rVV10": -0.65, "rev-vdW-DF2": -0.63, "RPBE-D3": -0.64}, {"member": "a free monolayer of h-BN", "note": "0.7 per nm²; no bond to the surface; its class is unchecked against measurements", "r²SCAN+rVV10": -0.62, "rev-vdW-DF2": -0.6, "RPBE-D3": -0.62, "HSE06-D3": -0.68, "ωB97M-V": -0.75}, {"member": "a free monolayer of MoS₂", "note": "0.7 per nm²; no bond to the surface; its class is unchecked against measurements", "r²SCAN+rVV10": -0.68, "rev-vdW-DF2": -0.68, "RPBE-D3": -0.77, "HSE06-D3": -0.97, "ωB97M-V": -0.83}, {"member": "a free monolayer of WS₂", "note": "0.7 per nm²; no bond to the surface; its class is unchecked against measurements", "r²SCAN+rVV10": -0.68, "rev-vdW-DF2": -0.66, "RPBE-D3": -0.79, "HSE06-D3": -1.01, "ωB97M-V": -0.85}, {"member": "a free monolayer of WSe₂", "note": "0.7 per nm²; no bond to the surface; its class is unchecked against measurements", "r²SCAN+rVV10": -0.67, "rev-vdW-DF2": -0.61, "RPBE-D3": -0.78, "HSE06-D3": -1.02, "ωB97M-V": -0.82}], "agreement": {"margin": 0.05, "all methods": {"on_each_member's_sign": {"agree": 5, "disagree": 0}, "on_each_pair's_order": {"agree": 2, "disagree": 0, "too_close_to_tell": 8}}, "rev-vdW-DF2 against r²SCAN+rVV10": {"on_each_member's_sign": {"agree": 5, "disagree": 0}, "on_each_pair's_order": {"agree": 2, "disagree": 0, "too_close_to_tell": 8}, "mean_difference": 0.024, "mean_absolute_difference_as_percent_of_the_mean_size": 3.6, "mean_absolute_difference_in_changes_between_members_as_percent_of_their_mean_size": null}, "RPBE-D3 against r²SCAN+rVV10": {"on_each_member's_sign": {"agree": 5, "disagree": 0}, "on_each_pair's_order": {"agree": 2, "disagree": 0, "too_close_to_tell": 8}, "mean_difference": -0.06, "mean_absolute_difference_as_percent_of_the_mean_size": 9.7, "mean_absolute_difference_in_changes_between_members_as_percent_of_their_mean_size": null}, "HSE06-D3 against r²SCAN+rVV10": {"on_each_member's_sign": {"agree": 4, "disagree": 0}, "on_each_pair's_order": {"agree": 2, "disagree": 0, "too_close_to_tell": 4}, "mean_difference": -0.257, "mean_absolute_difference_as_percent_of_the_mean_size": 38.9, "mean_absolute_difference_in_changes_between_members_as_percent_of_their_mean_size": null}, "ωB97M-V against r²SCAN+rVV10": {"on_each_member's_sign": {"agree": 4, "disagree": 0}, "on_each_pair's_order": {"agree": 2, "disagree": 0, "too_close_to_tell": 4}, "mean_difference": -0.15, "mean_absolute_difference_as_percent_of_the_mean_size": 22.6, "mean_absolute_difference_in_changes_between_members_as_percent_of_their_mean_size": null}}}]}